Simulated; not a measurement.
{"series": "Adsorption of the hydrides of group 15 on bare monoclinic ZrO₂(-111)", "what_changes": "the element", "about": "These values are gathered from the members' own records, and the series may have further members that aren't given here. A pair of members is compared in the methods that have both. The methods disagree on it if two put it in opposite orders, each by more than any stated margin, and it's otherwise too close to tell if one is within that margin. Signs are counted likewise. A percentage is null where the mean size is within the margin. Agreement between methods doesn't show that they're right.", "quantities": [{"quantity": "adsorption energy, in eV", "methods_and_checks": ["Plane-wave PAW DFT, with one adsorbate in a periodic slab's cell. A learned potential proposed the poses, r²SCAN+rVV10 relaxed the best, and the other functionals took its lowest structure, which they relaxed again on metals and left as it was elsewhere, so another form may be lower in them. Each value is for the lowest structure found in which the adsorbate stays whole, counted from the clean slab and the free adsorbate, and is negative for binding. A member that reacted in every start, or in effect in its lowest structure, is missing. Reactions weren't searched for and no barrier was calculated, so a member with no remark on a lower product may be only metastable too. Members can also differ in their cell, as each one's coverage shows, and unlike surfaces in their slab's thickness and in how fully they're ended."], "members": [{"member": "NH3", "note": "0.8 per nm²; N bonded to the surface's Zr at 2.38 Å, hydrogen-bonded", "r²SCAN+rVV10": -1.32, "rev-vdW-DF2": -1.21, "RPBE-D3": -1.13, "HSE06-D3": -1.3, "ωB97M-V": -1.34}, {"member": "PH3", "note": "0.8 per nm²; P bonded to the surface's Zr at 2.88 Å; its class is unchecked against measurements", "r²SCAN+rVV10": -0.7, "rev-vdW-DF2": -0.63, "RPBE-D3": -0.59, "HSE06-D3": -0.82, "ωB97M-V": -0.71}, {"member": "AsH3", "note": "0.8 per nm²; As bonded to the surface's Zr at 3.02 Å; its class is unchecked against measurements", "r²SCAN+rVV10": -0.59, "rev-vdW-DF2": -0.5, "RPBE-D3": -0.52, "HSE06-D3": -0.73, "ωB97M-V": -0.63}], "agreement": {"margin": 0.05, "all methods": {"on_each_member's_sign": {"agree": 3, "disagree": 0}, "on_each_pair's_order": {"agree": 3, "disagree": 0}}, "rev-vdW-DF2 against r²SCAN+rVV10": {"on_each_member's_sign": {"agree": 3, "disagree": 0}, "on_each_pair's_order": {"agree": 3, "disagree": 0}, "mean_difference": 0.09, "mean_absolute_difference_as_percent_of_the_mean_size": 10.3, "mean_absolute_difference_in_changes_between_members_as_percent_of_their_mean_size": 5.5}, "RPBE-D3 against r²SCAN+rVV10": {"on_each_member's_sign": {"agree": 3, "disagree": 0}, "on_each_pair's_order": {"agree": 3, "disagree": 0}, "mean_difference": 0.123, "mean_absolute_difference_as_percent_of_the_mean_size": 14.2, "mean_absolute_difference_in_changes_between_members_as_percent_of_their_mean_size": 16.4}, "HSE06-D3 against r²SCAN+rVV10": {"on_each_member's_sign": {"agree": 3, "disagree": 0}, "on_each_pair's_order": {"agree": 3, "disagree": 0}, "mean_difference": -0.08, "mean_absolute_difference_as_percent_of_the_mean_size": 10.7, "mean_absolute_difference_in_changes_between_members_as_percent_of_their_mean_size": 21.9}, "ωB97M-V against r²SCAN+rVV10": {"on_each_member's_sign": {"agree": 3, "disagree": 0}, "on_each_pair's_order": {"agree": 3, "disagree": 0}, "mean_difference": -0.0233, "mean_absolute_difference_as_percent_of_the_mean_size": 2.7, "mean_absolute_difference_in_changes_between_members_as_percent_of_their_mean_size": 4.1}}}]}